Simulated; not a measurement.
{"material": "Fm-3m PbS(110) on P-3m1 Mg₃Sb₂(10-11)", "family": "junctions of semiconductors and insulators", "design": {"substrate": "Mg3Sb2", "film": "PbS", "fit": 1}, "method": "One abrupt interface between two stoichiometric slabs in vacuum, at 0 K, with the film strained to the substrate. Indices are on the axes of each space group's standard setting. Each crystal was relaxed beforehand in r²SCAN+rVV10 in VASP. The learned potential PET-MAD ranked its faces and endings, and with D3 chose the arrangement, and but for magnetic metals and some other magnets set the film's thinning and inner displacements and each slab's far face, which DFT holds as they are. r²SCAN+rVV10 in our DFT code (PAW, 480 eV, dipole correction) relaxed up to 6 Å on each side of the interface, and the same atoms of each slab alone, for up to three pairs of endings. The values are those of the pair with the highest work of separation less the cost of its two cuts, which is the potential's less what the bare slabs gain in DFT. Band edges are those of the unstrained bulk crystals in HSE06, plus any spin–orbit shift, lined up by the atoms' potentials in each slab's middle, and followed to the interface along any field there. The spin–orbit shifts of Mg₃Sb₂ and PbS are HSE06's own, on that build. They're how far the whole zone's edges move, against the mean potential, when the coupling is turned on.", "check_against_measurements": {"summary": "The valence offsets were compared with published measurements on 103 pairs, whatever face was measured, and the conduction offsets on 40, many of them derived from measured gaps. They were 0.91 and 0.93 eV off (root mean square). Half of the valence offsets were within 0.38 eV, but 19 missed by over 1 eV, and the worst by 3.9 eV. Sorted afterwards, those with a face that is said to be made neutral by a partly filled plane, or with a warning of a field, did no better than predicting no change, and those with a gap of over 6 eV were about 1.2 eV off. The work and the dipole are unchecked. About a fifth of the library was added after this comparison: most of its magnets, ordered alloys and semimetals, every crystal of over 24 atoms, and those with Pr, Nd or a noble gas.", "properties": {"valence offset": {"bar": "missed, with a mean error in a change of 0.92 eV, against a bar of 0.35 and 1.76 for predicting no change", "least_change_taken_as_resolved": "0.95 eV"}, "conduction offset": {"bar": "missed, with a mean error in a change of 0.70 eV, against a bar of 0.35 and 1.42 for predicting no change", "least_change_taken_as_resolved": "0.95 eV"}}}, "known_limit": "Our DFT code often warns that a k-mesh, which is shifted off Γ, lacks the crystal's symmetry. For 107 bulk crystals with that warning, the HSE06 gaps were within 0.1 eV of VASP's. Its effect on the slabs is untested.", "warnings": ["Nothing tests how far the two crystals would react in time, or whether this interface could be grown. Other faces, endings or oxygen contents can give very different values."], "caution": "Some of these results are doubtful; see the notes after them.", "substrate": {"formula": "Mg3Sb2", "space_group": "P-3m1", "lattice_lengths_A": [4.559, 4.559, 7.203], "face": "(10-11)", "cells_in_the_ending": 1, "outer_planes_before_relaxing": "Mg, Sb at 0.7 Å, Mg at 1.0 Å, Sb at 1.4 Å", "on_the_relaxed_bare_face": "each element's outermost atom lies at a depth of 0.0 Å for Mg and 0.4 Å for Sb", "hse06_gap_eV": 0.47, "r2scan_rvv10_gap_without_spin_orbit_coupling_eV": 0.54, "spin_orbit_coupling_included": true, "bare_ionisation_energy_eV": 3.71, "bare_electron_affinity_eV": 3.25}, "film": {"formula": "PbS", "space_group": "Fm-3m", "lattice_lengths_A": [5.944, 5.944, 5.944], "face": "(110)", "cells_in_the_ending": 1, "outer_planes_before_relaxing": "PbS, PbS at 2.1 Å", "on_the_relaxed_bare_face": "each element's outermost atom lies at a depth of 0.0 Å for Pb and 0.1 Å for S", "note": "The lattice lengths are the unstrained crystal's, and the bare levels the strained film's.", "hse06_gap_eV": 0.3, "r2scan_rvv10_gap_without_spin_orbit_coupling_eV": 0.59, "spin_orbit_coupling_included": true, "bare_ionisation_energy_eV": 4.52, "bare_electron_affinity_eV": 4.22}, "fit": "6 cells of PbS(110) on 4 of Mg₃Sb₂(10-11), with [1-10] along [2-1-1-3], in 149.8 Å² and 272 atoms; the film is strained by +2.2% and −2.3% in the plane and −0.5% along its normal", "values": {"valence_offset_eV": null, "conduction_offset_eV": null, "work_of_separation_J_per_m2": 0.65, "shortest_distance_across_A": 2.44, "interface_dipole_eV": null, "alignment": null}, "standard_errors": {}, "definitions": {"valence_offset_eV": "The film's valence edge less the substrate's.", "conduction_offset_eV": "The film's conduction edge less the substrate's.", "work_of_separation_J_per_m2": "The energy to part the interface into two relaxed slabs, with the film still strained.", "shortest_distance_across_A": "The shortest distance between an atom of the substrate and one of the film.", "interface_dipole_eV": "How far joining raises the film's levels against the substrate's, from where a common vacuum level puts them."}, "search": ["the learned potential PET-MAD, with D3's dispersion, relaxed 32 placings, and has a work of separation of 0.67 J/m² for this one", "Mg₃Sb₂ ends, before relaxing and in one cell of its face, in Mg, Sb at 0.7 Å, Mg at 1.0 Å, Sb at 1.4 Å", "PbS ends, before relaxing and in one cell of its face, in PbS, PbS at 2.1 Å"], "other_endings": [], "bonding": "shortest distance across 2.44 Å (S–Mg, the film's atom first); contacts within 1.17 times their covalent radii and 0.7 Å of both atoms' shortest: S–Mg 3.3 per nm² at 2.44–2.53 Å, Pb–Mg 1.3 per nm² at 3.06–3.16 Å, Pb–Sb 1.3 per nm² at 3.26–3.28 Å", "structure": {"cell_A": [[2.28, 8.214, 0.0], [-15.957, 8.214, 0.0], [0.0, 0.0, 60.48]], "symbols": "Mg Sb Mg Sb Mg Mg Sb Mg Sb Mg Mg Sb Mg Sb Mg Mg Sb Mg Sb Mg Mg Sb Mg Sb Mg Mg Sb Mg Sb Mg Mg Sb Mg Sb Mg Mg Sb Mg Sb Mg Mg Sb Mg Sb Mg Mg Sb Mg Sb Mg Mg Sb Mg Sb Mg Mg Sb Mg Sb Mg Mg Sb Mg Sb Mg Mg Sb Mg Sb Mg Mg Sb Mg Sb Mg Mg Sb Mg Sb Mg Mg Sb Mg Sb Mg Mg Sb Mg Sb Mg Mg Sb Mg Sb Mg Mg Sb Mg Sb Mg Mg Sb Mg Sb Mg Mg Sb Mg Sb Mg Mg Sb Mg Sb Mg Mg Sb Mg Sb Mg Mg Sb Mg Sb Mg Mg Sb Mg Sb Mg Mg Sb Mg Sb Mg Mg Sb Mg Sb Mg Pb S Pb S Pb S Pb S Pb S Pb S Pb S Pb S Pb S Pb S Pb S Pb S Pb S Pb S Pb S Pb S Pb S Pb S Pb S Pb S Pb S Pb S Pb S Pb S Pb S Pb S Pb S Pb S Pb S Pb S Pb S Pb S Pb S Pb S Pb S Pb S Pb S Pb S Pb S Pb S Pb S Pb S Pb S Pb S Pb S Pb S Pb S Pb S Pb S Pb S Pb S Pb S Pb S Pb S Pb S Pb S Pb S Pb S Pb S Pb S Pb S Pb S Pb S Pb S Pb S Pb S", "substrate_atoms": 140, "positions_from_the_learned_potential_A": [[-11.4, 9.75, 7.4], [-9.12, 11.29, 7.77], [-11.4, 13.34, 8.46], [-11.4, 7.11, 8.41], [-9.12, 8.59, 9.25], [-9.12, 11.55, 10.6], [-11.4, 13.1, 11.33], [-11.39, 7.0, 11.54], [-9.12, 9.01, 12.03], [-11.4, 10.52, 12.7], [-11.4, 13.47, 14.09], [-11.4, 6.77, 14.76], [-9.12, 8.84, 15.13], [-11.4, 10.91, 15.5], [-9.12, 12.42, 16.17], [-11.4, 7.15, 17.55], [-9.12, 8.67, 18.22], [-11.4, 10.74, 18.59], [-9.12, 12.8, 18.96], [-11.4, 14.32, 19.63], [-9.12, 9.05, 21.02], [-11.4, 10.56, 21.69], [-9.12, 12.63, 22.05], [-11.4, 14.7, 22.42], [-11.4, 8.0, 23.09], [-11.4, 10.95, 24.48], [-9.09, 12.49, 25.16], [-11.36, 14.5, 25.54], [-11.32, 8.42, 25.81], [-9.09, 9.98, 26.67], [-9.16, 13.02, 27.94], [-11.44, 14.49, 28.54], [-11.46, 8.22, 28.62], [-9.42, 10.62, 29.52], [-11.88, 12.28, 30.25], [-6.84, 9.75, 7.4], [-4.56, 11.29, 7.77], [-9.12, 5.12, 8.46], [-6.84, 7.11, 8.41], [-4.56, 8.59, 9.25], [-4.56, 11.55, 10.6], [-9.12, 4.88, 11.33], [-6.83, 7.0, 11.54], [-4.56, 9.01, 12.03], [-6.84, 10.52, 12.7], [-9.12, 5.25, 14.09], [-6.84, 6.77, 14.76], [-4.56, 8.84, 15.13], [-6.84, 10.91, 15.5], [-6.84, 4.21, 16.17], [-6.84, 7.15, 17.55], [-4.56, 8.67, 18.22], [-6.84, 10.74, 18.59], [-6.84, 4.59, 18.96], [-9.12, 6.1, 19.63], [-4.56, 9.05, 21.02], [-6.84, 10.56, 21.69], [-6.84, 4.42, 22.05], [-9.12, 6.49, 22.42], [-6.84, 8.0, 23.09], [-6.84, 10.95, 24.48], [-6.82, 4.23, 25.34], [-9.01, 6.31, 25.75], [-6.83, 8.41, 25.91], [-4.55, 9.84, 26.8], [-6.77, 4.73, 28.15], [-9.14, 6.26, 28.78], [-7.49, 8.46, 29.78], [-4.61, 10.11, 29.66], [-6.86, 11.88, 30.12], [-0.0, 1.53, 7.4], [-13.68, 11.29, 7.77], [-0.0, 5.12, 8.46], [-13.68, 15.33, 8.41], [-13.68, 8.59, 9.25], [-13.68, 11.55, 10.6], [-0.0, 4.88, 11.33], [-13.67, 15.21, 11.54], [-13.68, 9.01, 12.03], [0.0, 2.31, 12.7], [-0.0, 5.25, 14.09], [-13.68, 14.98, 14.76], [-13.68, 8.84, 15.13], [-0.0, 2.69, 15.5], [-13.68, 12.42, 16.17], [-13.68, 15.37, 17.55], [-13.68, 8.67, 18.22], [0.0, 2.52, 18.59], [-13.68, 12.8, 18.96], [0.0, 6.1, 19.63], [-13.68, 9.05, 21.02], [0.0, 2.35, 21.69], [-13.68, 12.63, 22.05], [-0.0, 6.49, 22.42], [-13.68, 16.22, 23.09], [-0.0, 2.73, 24.48], [-13.69, 12.48, 24.99], [-0.09, 6.29, 25.57], [0.01, 0.15, 25.77], [-13.65, 9.91, 26.4], [-13.57, 12.83, 27.74], [0.04, 5.92, 28.7], [-15.82, 8.17, 28.58], [-13.5, 10.26, 29.16], [0.01, 3.23, 29.37], [-2.28, 9.75, 7.4], [-2.28, 3.07, 7.77], [-4.56, 5.12, 8.46], [-2.28, 7.11, 8.41], [-0.0, 8.59, 9.25], [-2.28, 3.33, 10.6], [-4.56, 4.88, 11.33], [-2.28, 7.0, 11.54], [-0.0, 9.01, 12.03], [-2.28, 10.52, 12.7], [-4.56, 5.25, 14.09], [-2.28, 6.77, 14.76], [0.0, 8.84, 15.13], [-4.56, 2.69, 15.5], [-2.28, 4.21, 16.17], [-2.28, 7.15, 17.55], [0.0, 8.67, 18.22], [-4.56, 2.52, 18.59], [-2.28, 4.59, 18.96], [-4.56, 6.1, 19.63], [-0.0, 9.05, 21.02], [-4.56, 2.35, 21.69], [-2.28, 4.42, 22.05], [-4.56, 6.49, 22.42], [-2.28, 8.0, 23.09], [-4.56, 2.73, 24.48], [-2.31, 4.23, 25.19], [-4.62, 6.38, 25.42], [-2.35, 8.29, 25.88], [-2.33, 1.59, 26.46], [-2.41, 4.6, 27.98], [-4.52, 5.89, 29.31], [-2.11, 7.67, 29.62], [-2.18, 1.55, 29.23], [-4.18, 3.21, 30.21], [-0.35, 2.28, 53.08], [-13.45, 9.81, 52.99], [-14.02, 7.75, 51.18], [1.36, 8.44, 51.27], [-0.36, 2.27, 48.88], [-13.42, 9.8, 48.86], [-14.02, 7.75, 46.88], [1.37, 8.44, 46.88], [-0.34, 2.27, 44.79], [-13.45, 9.8, 44.79], [-14.02, 7.75, 42.7], [1.37, 8.44, 42.7], [-0.34, 2.27, 40.61], [-13.45, 9.8, 40.61], [-14.02, 7.75, 38.52], [1.37, 8.44, 38.52], [-0.38, 2.26, 36.47], [-13.48, 9.69, 36.49], [-13.98, 7.75, 34.35], [1.4, 8.48, 34.12], [-0.19, 2.25, 32.38], [-13.41, 9.75, 32.61], [-10.61, 9.12, 53.08], [-7.75, 8.44, 52.99], [-8.32, 6.38, 51.18], [-11.18, 7.07, 51.27], [-10.62, 9.12, 48.88], [-7.72, 8.43, 48.86], [-8.32, 6.38, 46.88], [-11.17, 7.07, 46.88], [-10.6, 9.12, 44.79], [-7.75, 8.44, 44.79], [-8.32, 6.38, 42.7], [-11.17, 7.07, 42.7], [-10.6, 9.12, 40.61], [-7.75, 8.44, 40.61], [-8.32, 6.38, 38.52], [-11.17, 7.07, 38.52], [-10.62, 9.1, 36.51], [-7.78, 8.41, 36.5], [-8.27, 6.43, 34.35], [-11.16, 7.01, 34.28], [-10.51, 9.13, 32.24], [-7.7, 8.34, 32.25], [0.79, 6.38, 53.08], [-12.31, 13.91, 52.99], [-12.88, 11.86, 51.18], [0.22, 4.33, 51.27], [0.78, 6.38, 48.88], [-12.28, 13.91, 48.86], [-12.88, 11.86, 46.88], [0.23, 4.33, 46.88], [0.8, 6.38, 44.79], [-12.31, 13.91, 44.79], [-12.88, 11.86, 42.7], [0.23, 4.33, 42.7], [0.8, 6.38, 40.61], [-12.31, 13.91, 40.61], [-12.88, 11.86, 38.52], [0.23, 4.33, 38.52], [0.8, 6.36, 36.48], [-12.31, 13.9, 36.58], [-12.88, 11.83, 34.33], [0.23, 4.39, 34.13], [0.77, 6.36, 32.08], [-12.35, 13.61, 32.25], [-9.47, 13.23, 53.08], [-6.61, 12.55, 52.99], [-7.18, 10.49, 51.18], [-10.04, 11.17, 51.27], [-9.48, 13.23, 48.88], [-6.58, 12.54, 48.86], [-7.18, 10.49, 46.88], [-10.03, 11.17, 46.88], [-9.46, 13.23, 44.79], [-6.61, 12.54, 44.79], [-7.18, 10.49, 42.7], [-10.03, 11.17, 42.7], [-9.46, 13.23, 40.61], [-6.61, 12.54, 40.61], [-7.18, 10.49, 38.52], [-10.03, 11.17, 38.52], [-9.44, 13.24, 36.47], [-6.62, 12.53, 36.45], [-7.16, 10.4, 34.29], [-9.98, 11.17, 34.06], [-9.42, 13.3, 32.31], [-6.68, 12.5, 32.48], [-6.05, 3.65, 53.08], [-3.19, 2.96, 52.99], [-1.49, 9.12, 51.18], [-4.34, 9.8, 51.27], [-6.06, 3.64, 48.88], [-3.16, 2.95, 48.86], [-1.48, 9.12, 46.88], [-4.33, 9.8, 46.88], [-6.04, 3.64, 44.79], [-3.19, 2.96, 44.79], [-1.48, 9.12, 42.7], [-4.33, 9.8, 42.7], [-6.04, 3.64, 40.61], [-3.19, 2.96, 40.61], [-1.48, 9.12, 38.52], [-4.33, 9.8, 38.52], [-6.03, 3.65, 36.44], [-3.15, 3.03, 36.4], [-1.49, 9.15, 34.2], [-4.3, 9.86, 34.24], [-6.21, 3.73, 32.45], [-3.23, 3.04, 32.48], [-4.91, 7.75, 53.08], [-2.05, 7.07, 52.99], [-2.63, 5.01, 51.18], [-5.48, 5.7, 51.27], [-4.92, 7.75, 48.88], [-2.02, 7.06, 48.86], [-2.62, 5.01, 46.88], [-5.47, 5.7, 46.88], [-4.9, 7.75, 44.79], [-2.05, 7.07, 44.79], [-2.62, 5.01, 42.7], [-5.47, 5.7, 42.7], [-4.9, 7.75, 40.61], [-2.05, 7.07, 40.61], [-2.62, 5.01, 38.52], [-5.47, 5.7, 38.52], [-4.87, 7.73, 36.48], [-2.04, 7.08, 36.53], [-2.66, 5.07, 34.26], [-5.46, 5.77, 34.34], [-4.79, 7.73, 32.02], [-1.96, 7.25, 32.11]], "relaxed_positions_A": [[-11.4, 9.75, 7.4], [-9.12, 11.29, 7.77], [-11.4, 13.34, 8.46], [-11.4, 7.11, 8.41], [-9.12, 8.59, 9.25], [-9.12, 11.55, 10.6], [-11.4, 13.1, 11.33], [-11.39, 7.0, 11.54], [-9.12, 9.01, 12.03], [-11.4, 10.52, 12.7], [-11.4, 13.47, 14.09], [-11.4, 6.77, 14.76], [-9.12, 8.84, 15.13], [-11.4, 10.91, 15.5], [-9.12, 12.42, 16.17], [-11.4, 7.15, 17.55], [-9.12, 8.67, 18.22], [-11.4, 10.74, 18.59], [-9.12, 12.8, 18.96], [-11.4, 14.32, 19.63], [-9.12, 9.05, 21.02], [-11.4, 10.56, 21.69], [-9.12, 12.63, 22.05], [-11.4, 14.7, 22.42], [-11.4, 8.0, 23.09], [-11.4, 10.95, 24.48], [-9.1, 12.47, 25.19], [-11.35, 14.51, 25.54], [-11.31, 8.42, 25.81], [-9.1, 9.97, 26.67], [-9.18, 13.03, 27.95], [-11.45, 14.49, 28.6], [-11.48, 8.2, 28.62], [-9.42, 10.64, 29.53], [-11.89, 12.27, 30.28], [-6.84, 9.75, 7.4], [-4.56, 11.29, 7.77], [-9.12, 5.12, 8.46], [-6.84, 7.11, 8.41], [-4.56, 8.59, 9.25], [-4.56, 11.55, 10.6], [-9.12, 4.88, 11.33], [-6.83, 7.0, 11.54], [-4.56, 9.01, 12.03], [-6.84, 10.52, 12.7], [-9.12, 5.25, 14.09], [-6.84, 6.77, 14.76], [-4.56, 8.84, 15.13], [-6.84, 10.91, 15.5], [-6.84, 4.21, 16.17], [-6.84, 7.15, 17.55], [-4.56, 8.67, 18.22], [-6.84, 10.74, 18.59], [-6.84, 4.59, 18.96], [-9.12, 6.1, 19.63], [-4.56, 9.05, 21.02], [-6.84, 10.56, 21.69], [-6.84, 4.42, 22.05], [-9.12, 6.49, 22.42], [-6.84, 8.0, 23.09], [-6.84, 10.95, 24.48], [-6.82, 4.19, 25.39], [-9.02, 6.31, 25.72], [-6.83, 8.41, 25.94], [-4.53, 9.8, 26.82], [-6.78, 4.75, 28.17], [-9.16, 6.22, 28.81], [-7.55, 8.43, 29.79], [-4.57, 10.12, 29.69], [-6.86, 11.85, 30.16], [-0.0, 1.53, 7.4], [-13.68, 11.29, 7.77], [-0.0, 5.12, 8.46], [-13.68, 15.33, 8.41], [-13.68, 8.59, 9.25], [-13.68, 11.55, 10.6], [-0.0, 4.88, 11.33], [-13.67, 15.21, 11.54], [-13.68, 9.01, 12.03], [0.0, 2.31, 12.7], [0.0, 5.25, 14.09], [-13.68, 14.98, 14.76], [-13.68, 8.84, 15.13], [0.0, 2.69, 15.5], [-13.68, 12.42, 16.17], [-13.68, 15.37, 17.55], [-13.68, 8.67, 18.22], [0.0, 2.52, 18.59], [-13.68, 12.8, 18.96], [0.0, 6.1, 19.63], [-13.68, 9.05, 21.02], [0.0, 2.35, 21.69], [-13.68, 12.63, 22.05], [0.0, 6.49, 22.42], [-13.68, 16.22, 23.09], [0.0, 2.73, 24.48], [-13.7, 12.48, 25.02], [-0.06, 6.3, 25.51], [0.01, 0.14, 25.78], [-13.65, 9.91, 26.4], [-13.56, 12.85, 27.75], [0.06, 5.89, 28.81], [-15.8, 8.17, 28.59], [-13.49, 10.25, 29.17], [0.02, 3.19, 29.38], [-2.28, 9.75, 7.4], [-2.28, 3.07, 7.77], [-4.56, 5.12, 8.46], [-2.28, 7.11, 8.41], [-0.0, 8.59, 9.25], [-2.28, 3.33, 10.6], [-4.56, 4.88, 11.33], [-2.28, 7.0, 11.54], [0.0, 9.01, 12.03], [-2.28, 10.52, 12.7], [-4.56, 5.25, 14.09], [-2.28, 6.77, 14.76], [0.0, 8.84, 15.13], [-4.56, 2.69, 15.5], [-2.28, 4.21, 16.17], [-2.28, 7.15, 17.55], [0.0, 8.67, 18.22], [-4.56, 2.52, 18.59], [-2.28, 4.59, 18.96], [-4.56, 6.1, 19.63], [0.0, 9.05, 21.02], [-4.56, 2.35, 21.69], [-2.28, 4.42, 22.05], [-4.56, 6.49, 22.42], [-2.28, 8.0, 23.09], [-4.56, 2.73, 24.48], [-2.31, 4.22, 25.24], [-4.63, 6.37, 25.39], [-2.33, 8.28, 25.89], [-2.32, 1.57, 26.49], [-2.38, 4.63, 28.01], [-4.53, 5.88, 29.36], [-2.1, 7.67, 29.65], [-2.17, 1.51, 29.27], [-4.16, 3.18, 30.24], [-0.34, 2.28, 53.08], [-13.44, 9.81, 52.99], [-14.02, 7.75, 51.18], [1.37, 8.44, 51.27], [-0.36, 2.28, 48.88], [-13.42, 9.8, 48.86], [-14.02, 7.75, 46.88], [1.37, 8.44, 46.88], [-0.34, 2.28, 44.79], [-13.45, 9.81, 44.79], [-14.02, 7.75, 42.7], [1.37, 8.44, 42.7], [-0.34, 2.28, 40.61], [-13.45, 9.81, 40.61], [-14.02, 7.75, 38.52], [1.37, 8.44, 38.52], [-0.37, 2.25, 36.45], [-13.49, 9.69, 36.51], [-13.98, 7.76, 34.35], [1.42, 8.51, 34.16], [-0.23, 2.25, 32.39], [-13.4, 9.75, 32.61], [-10.6, 9.12, 53.08], [-7.75, 8.44, 52.99], [-8.32, 6.38, 51.18], [-11.17, 7.07, 51.27], [-10.61, 9.12, 48.88], [-7.72, 8.43, 48.86], [-8.32, 6.38, 46.88], [-11.17, 7.07, 46.88], [-10.6, 9.12, 44.79], [-7.75, 8.44, 44.79], [-8.32, 6.38, 42.7], [-11.17, 7.07, 42.7], [-10.6, 9.12, 40.61], [-7.75, 8.44, 40.61], [-8.32, 6.38, 38.52], [-11.17, 7.07, 38.52], [-10.61, 9.12, 36.5], [-7.79, 8.41, 36.52], [-8.27, 6.44, 34.35], [-11.16, 7.01, 34.32], [-10.53, 9.15, 32.24], [-7.68, 8.34, 32.27], [0.8, 6.39, 53.08], [-12.3, 13.92, 52.99], [-12.88, 11.86, 51.18], [0.23, 4.33, 51.27], [0.78, 6.38, 48.88], [-12.28, 13.91, 48.86], [-12.88, 11.86, 46.88], [0.23, 4.33, 46.88], [0.8, 6.38, 44.79], [-12.31, 13.91, 44.79], [-12.88, 11.86, 42.7], [0.23, 4.33, 42.7], [0.8, 6.38, 40.61], [-12.31, 13.91, 40.61], [-12.88, 11.86, 38.52], [0.23, 4.33, 38.52], [0.81, 6.35, 36.48], [-12.33, 13.9, 36.59], [-12.88, 11.83, 34.33], [0.22, 4.4, 34.13], [0.77, 6.37, 32.08], [-12.34, 13.61, 32.27], [-9.46, 13.23, 53.08], [-6.61, 12.55, 52.99], [-7.18, 10.49, 51.18], [-10.03, 11.18, 51.27], [-9.47, 13.23, 48.88], [-6.58, 12.54, 48.86], [-7.18, 10.49, 46.88], [-10.03, 11.18, 46.88], [-9.46, 13.23, 44.79], [-6.61, 12.54, 44.79], [-7.18, 10.49, 42.7], [-10.03, 11.18, 42.7], [-9.46, 13.23, 40.61], [-6.61, 12.54, 40.61], [-7.18, 10.49, 38.52], [-10.03, 11.18, 38.52], [-9.43, 13.25, 36.46], [-6.63, 12.52, 36.46], [-7.15, 10.4, 34.29], [-9.98, 11.18, 34.06], [-9.42, 13.33, 32.31], [-6.67, 12.5, 32.5], [-6.04, 3.65, 53.08], [-3.19, 2.96, 52.99], [-1.48, 9.12, 51.18], [-4.33, 9.81, 51.27], [-6.06, 3.64, 48.88], [-3.16, 2.96, 48.86], [-1.48, 9.12, 46.88], [-4.33, 9.81, 46.88], [-6.04, 3.65, 44.79], [-3.19, 2.96, 44.79], [-1.48, 9.12, 42.7], [-4.33, 9.81, 42.7], [-6.04, 3.65, 40.61], [-3.19, 2.96, 40.61], [-1.48, 9.12, 38.52], [-4.33, 9.81, 38.52], [-6.02, 3.64, 36.44], [-3.15, 3.04, 36.43], [-1.48, 9.14, 34.23], [-4.29, 9.85, 34.26], [-6.19, 3.73, 32.47], [-3.22, 3.03, 32.51], [-4.9, 7.75, 53.08], [-2.05, 7.07, 52.99], [-2.62, 5.01, 51.18], [-5.47, 5.7, 51.27], [-4.92, 7.75, 48.88], [-2.02, 7.06, 48.86], [-2.62, 5.01, 46.88], [-5.47, 5.7, 46.88], [-4.9, 7.75, 44.79], [-2.05, 7.07, 44.79], [-2.62, 5.01, 42.7], [-5.47, 5.7, 42.7], [-4.9, 7.75, 40.61], [-2.05, 7.07, 40.61], [-2.62, 5.01, 38.52], [-5.47, 5.7, 38.52], [-4.87, 7.73, 36.46], [-2.04, 7.08, 36.55], [-2.65, 5.09, 34.27], [-5.46, 5.78, 34.37], [-4.79, 7.74, 32.02], [-1.96, 7.25, 32.14]], "largest_force_eV_per_A": 0.06}, "notes_on_the_results": {"warnings": ["Spin–orbit coupling may close or invert PbS's gap, so its edges may be out by a few tenths of an eV.", "The comparison with measurements had no search of the whole zone, and took every spin–orbit shift from r²SCAN, so it doesn't test how the edges of Mg₃Sb₂ and PbS are found here."], "why_null": "Values of valence_offset_eV, conduction_offset_eV, interface_dipole_eV and alignment that aren't known to be sound are left out."}, "run_times": ["structure search with the learned potential PET-MAD and D3 (272 atoms): 566 s on 16 vCPUs (AMD EPYC).", "r²SCAN+rVV10 potentials and edges of a bulk crystal in our DFT code, 2 runs (2 to 5 atoms): 5 to 9 s each on 16 vCPUs (AMD EPYC).", "HSE06 band edges of a bulk crystal in our DFT code, 2 runs (2 to 5 atoms): 8 s each on 16 vCPUs (AMD EPYC).", "r²SCAN+rVV10 relaxation of a slab in our DFT code, 3 runs (132 to 272 atoms): 178 to 898 s each on 16 vCPUs (AMD EPYC, Intel Xeon).", "r²SCAN+rVV10 single point of a slab in our DFT code (272 atoms): 328 s on 60 vCPUs (AMD EPYC).", "r²SCAN+rVV10 single point of a slab in our DFT code, 2 runs (132 to 140 atoms): 220 to 272 s each on 16 vCPUs (AMD EPYC).", "HSE06 band edges of Mg₃Sb₂, at listed points and over the zone, in our DFT code (5 atoms): 10 s on 16 vCPUs (AMD EPYC).", "HSE06 band edges of Mg₃Sb₂ over the zone, without and with spin–orbit coupling, each started from r²SCAN, in our DFT code (5 atoms): 53 s on 16 vCPUs (Intel Xeon).", "HSE06 band edges of PbS, at listed points and over the zone, in our DFT code (2 atoms): 9 s on 16 vCPUs (AMD EPYC).", "HSE06 band edges of PbS over the zone, without and with spin–orbit coupling, each started from r²SCAN, in our DFT code (2 atoms): 54 s on 16 vCPUs (Intel Xeon)."]}